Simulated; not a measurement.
{"material": "Pm-3m LuPd(111) on C2/m As₂Te₃(100)", "family": "metals on semiconductors and insulators", "design": {"substrate": "As2Te3", "film": "LuPd", "fit": 1}, "method": "One abrupt interface between two stoichiometric slabs in vacuum, at 0 K, with the film strained to the substrate. Indices are on the axes of each space group's standard setting. Each crystal was relaxed beforehand in r²SCAN+rVV10 in VASP. The learned potential PET-MAD ranked its faces and endings, and with D3 chose the arrangement, and but for magnetic metals and some other magnets set the film's thinning and inner displacements and each slab's far face, which DFT holds as they are. r²SCAN+rVV10 in our DFT code (PAW, 480 eV, dipole correction) relaxed up to 6 Å on each side of the interface, and the same atoms of each slab alone, for up to three pairs of endings. The values are those of the pair with the highest work of separation less the cost of its two cuts, which is the potential's less what the bare slabs gain in DFT. Band edges are those of the unstrained bulk crystals in HSE06, plus any spin–orbit shift from r²SCAN in VASP, lined up by the atoms' potentials in each slab's middle, and followed to the interface along any field there.", "check_against_measurements": {"summary": "The barriers were compared with published measurements on 249 pairs, whatever face was measured and with a pair's two barriers related by its measured gap, and were 0.45 eV off for electrons and 0.53 for holes (root mean square), with the largest misses on wide gaps. Their differences between two substrates under one metal beat predicting none, though for electrons only narrowly without the gaps of over 5 eV, but those between two metals on one substrate didn't: they were 0.44 eV off against 0.38, though 70% of those measured at 0.2 eV or more had the right sign. The works were compared with those of 62 pairs, mostly from liquid drops on ceramics or glass and then raised by 28% (the median by which the solid metals' calculated surface energies exceed their liquids' measured surface tensions), and were 0.76 J/m² too high on average, most of all on nitrides, SiC and diamond, and their differences were worse than predicting none (1.04 against 0.54 J/m²). The dipole is unchecked. Where two metals' barriers were calculated to differ by 0.65 eV or more, the measured difference was typically a third of that, so a ranking of metals is the calculation's, and may not hold in real contacts. The 25 electron barriers that were calculated at 0.6 eV or less, with 1.5 eV or more for holes, were 0.5 eV too low on average. About a fifth of the library was added after this comparison: most of its magnets, ordered alloys and semimetals, every crystal of over 24 atoms, and those with Pr, Nd or a noble gas. Eleven electron barriers with those metals, seven of them Cr's, were then 0.77 eV off, or 0.43 without Cr on BN, which was 2.2 eV too low. Three more were stopped unfinished.", "properties": {"electron barrier": {"bar": "missed, with an error in a change of substrate of 0.63 eV, against a bar of 0.40 and 1.31 for predicting no change", "least_change_taken_as_resolved": "0.65 eV"}, "hole barrier": {"bar": "missed, with an error in a change of substrate of 0.80 eV, against a bar of 0.40 and 1.71 for predicting no change", "least_change_taken_as_resolved": "0.8 eV"}}, "failed": {"a barrier's change between two metals on one substrate": "an error of 0.44 eV, against a bar of 0.40 and 0.38 for predicting no change", "work of separation": "an error in a change of 1.04 J/m², against a bar of 0.45 and 0.54 for predicting no change"}}, "known_limit": "Against measurements of liquid metals on crystals with a gap, this method's works of separation did worse than predicting no change. They are those of ideal, clean faces, and can be many times the measured ones, above all on diamond, SiC and nitrides. Where our DFT code holds a lanthanide's 4f shell in the core, it uses pslibrary's PAW files with an added f projector. That projector was set by agreement with VASP, so a repeat in VASP isn't wholly independent. Our DFT code often warns that a k-mesh, which is shifted off Γ, lacks the crystal's symmetry. For 107 bulk crystals with that warning, the HSE06 gaps were within 0.1 eV of VASP's. Its effect on the slabs is untested.", "warnings": ["Spin–orbit coupling may close or invert As₂Te₃'s gap, which these edges don't allow for, so they may be out by a few tenths of an eV.", "The 4f electrons of Lu are held in the core, as for a trivalent atom, by pslibrary's PAW files with an added f projector that was set by agreement with VASP.", "Nothing tests how far the two crystals would react in time, or whether this interface could be grown. Other faces, endings or oxygen contents can give very different values."], "caution": "Some of these results are doubtful; see the notes after them.", "substrate": {"formula": "As2Te3", "space_group": "C2/m", "lattice_lengths_A": [14.653, 4.022, 10.022], "face": "(100)", "cells_in_the_ending": 1, "outer_planes_before_relaxing": "Te, AsTe at 1.3 Å, AsTe at 2.6 Å", "on_the_relaxed_bare_face": "each element's outermost atom lies at a depth of 0.0 Å for Te and 1.2 Å for As", "hse06_gap_eV": 0.67, "r2scan_rvv10_gap_without_spin_orbit_coupling_eV": 0.57, "spin_orbit_coupling_included": true, "bare_ionisation_energy_eV": 4.88, "bare_electron_affinity_eV": 4.22}, "film": {"formula": "LuPd", "space_group": "Pm-3m", "lattice_lengths_A": [3.395, 3.395, 3.395], "face": "(111)", "cells_in_the_ending": 1, "outer_planes_before_relaxing": "Lu, Pd at 1.0 Å, Lu at 2.0 Å, Pd at 2.9 Å", "on_the_relaxed_bare_face": "each element's outermost atom lies at a depth of 0.0 Å for Lu and 1.0 Å for Pd", "note": "The lattice lengths are the unstrained crystal's, and the bare levels the strained film's.", "bare_work_function_eV": 2.79}, "fit": "4 cells of LuPd(111) on 2 of As₂Te₃(100), with [1-21] along [010], in 80.6 Å² and 128 atoms; the film is strained by +4.4% and −3.3% in the plane and −0.1% along its normal", "values": {"electron_barrier_eV": 0.05, "hole_barrier_eV": 0.61, "work_of_separation_J_per_m2": 2.47, "shortest_distance_across_A": 2.52, "interface_dipole_eV": -1.48}, "standard_errors": {"electron_barrier_eV": 0.2, "hole_barrier_eV": 0.2, "interface_dipole_eV": 0.2}, "definitions": {"electron_barrier_eV": "The substrate's conduction edge less the Fermi level.", "hole_barrier_eV": "The Fermi level less the substrate's valence edge.", "work_of_separation_J_per_m2": "The energy to part the interface into two relaxed slabs, with the film still strained.", "shortest_distance_across_A": "The shortest distance between an atom of the substrate and one of the film.", "interface_dipole_eV": "How far joining raises the film's levels against the substrate's, from where a common vacuum level puts them.", "standard_errors": "Rough allowances for tied endings, a field in a slab, charge in r²SCAN's bands or a semimetal's gap on the k-mesh. They aren't statistical, and leave out the method's own error."}, "search": ["the learned potential PET-MAD, with D3's dispersion, relaxed 32 placings of 2 pairs of endings, and has a work of separation of 2.60 J/m² for this one", "As₂Te₃ ends, before relaxing and in one cell of its face, in Te, AsTe at 1.3 Å, AsTe at 2.6 Å", "LuPd ends, before relaxing and in one cell of its face, in Lu, Pd at 1.0 Å, Lu at 2.0 Å, Pd at 2.9 Å"], "other_endings": ["in the same DFT with LuPd ending in Pd, Lu at 1.0 Å, Pd at 2.0 Å, Lu at 2.9 Å, which ranks 0.50 J/m² behind: electron barrier 0.08 eV, hole barrier 0.58 eV, dipole −0.39 eV and work of separation 1.97 J/m², with a bare work function of 3.92 eV for LuPd and Pd–As nearest across (its joined cell's furthest atom, of As, moved 3.09 Å; less sure, for charge in r²SCAN's own bands, a rearranged joined cell and the start of a reaction or of mixing)"], "bonding": "shortest distance across 2.52 Å (Pd–As, the film's atom first); contacts within 1.17 times their covalent radii and 0.7 Å of both atoms' shortest: Pd–As 1.2 per nm² at 2.52 Å, Lu–As 7.4 per nm² at 2.71–3.11 Å, Pd–Te 5.0 per nm² at 2.79–3.20 Å, Lu–Te 18.6 per nm² at 2.88–3.27 Å", "structure": {"cell_A": [[8.043, 0.0, 0.0], [0.0, 10.022, 0.0], [0.0, 0.0, 53.76]], "symbols": "Te As Te As Te Te As Te As Te Te As Te As Te Te As Te As Te Te As Te As Te Te As Te As Te Te As Te As Te Te As Te As Te Te As Te As Te Te As Te As Te Te As Te As Te Te As Te As Te Te As Te As Te Te As Te As Te Te As Te As Te Te As Te As Te Pd Lu Pd Lu Pd Lu Pd Lu Pd Lu Pd Lu Pd Lu Pd Lu Pd Lu Pd Lu Pd Lu Pd Lu Pd Lu Pd Lu Pd Lu Pd Lu Pd Lu Pd Lu Pd Lu Pd Lu Pd Lu Pd Lu Pd Lu Pd Lu", "substrate_atoms": 80, "positions_from_the_learned_potential_A": [[2.01, 5.13, 6.91], [8.04, 6.5, 8.1], [4.01, 1.83, 8.32], [2.0, 3.48, 9.44], [2.0, 8.78, 9.75], [4.02, 5.36, 10.47], [8.03, 0.61, 10.78], [2.0, 2.27, 11.9], [2.01, 7.55, 12.08], [0.0, 8.96, 13.28], [4.02, 4.61, 14.27], [2.01, 6.02, 15.48], [2.01, 1.3, 15.66], [4.02, 2.95, 16.77], [4.02, 8.18, 17.04], [2.01, 4.8, 17.82], [2.01, 0.01, 18.09], [4.02, 1.66, 19.2], [4.02, 6.96, 19.38], [2.01, 8.37, 20.59], [2.01, 4.02, 21.58], [0.0, 5.43, 22.78], [4.02, 0.71, 22.96], [2.01, 2.36, 24.07], [2.01, 7.59, 24.34], [4.02, 4.21, 25.13], [0.0, 9.44, 25.4], [2.01, 1.07, 26.5], [2.01, 6.37, 26.68], [0.0, 7.78, 27.89], [4.02, 3.43, 28.88], [1.99, 4.96, 29.94], [1.96, 9.96, 30.16], [4.0, 2.04, 31.46], [4.07, 6.77, 31.8], [1.74, 3.77, 32.3], [2.18, 8.51, 32.35], [4.15, 1.41, 34.3], [3.14, 5.4, 33.85], [1.04, 8.97, 35.46], [6.03, 5.13, 6.91], [4.02, 6.5, 8.1], [8.03, 1.83, 8.32], [6.02, 3.48, 9.44], [6.03, 8.78, 9.75], [8.04, 5.36, 10.47], [4.01, 0.61, 10.78], [6.03, 2.27, 11.9], [6.03, 7.55, 12.08], [4.02, 8.96, 13.28], [8.04, 4.61, 14.27], [6.03, 6.02, 15.48], [6.03, 1.3, 15.66], [8.04, 2.95, 16.77], [8.04, 8.18, 17.04], [6.03, 4.8, 17.82], [6.03, 0.01, 18.09], [8.04, 1.66, 19.2], [8.04, 6.96, 19.38], [6.03, 8.37, 20.59], [6.03, 4.02, 21.58], [4.02, 5.43, 22.78], [8.04, 0.71, 22.96], [6.03, 2.36, 24.07], [6.03, 7.59, 24.34], [8.04, 4.21, 25.13], [4.02, 9.44, 25.4], [6.03, 1.07, 26.5], [6.03, 6.37, 26.68], [4.02, 7.78, 27.89], [8.04, 3.43, 28.88], [6.09, 4.9, 29.87], [5.82, 0.04, 30.46], [7.98, 1.15, 31.49], [8.02, 7.05, 32.1], [6.01, 3.66, 32.25], [6.95, 9.32, 32.83], [7.78, 2.45, 35.12], [7.63, 5.37, 35.96], [4.85, 7.37, 35.53], [0.69, 9.15, 46.85], [7.49, 1.63, 46.32], [6.14, 9.16, 45.2], [0.8, 9.16, 44.22], [7.52, 1.64, 43.38], [6.16, 9.16, 42.32], [0.85, 9.15, 41.34], [7.51, 1.64, 40.51], [6.19, 9.32, 39.27], [0.93, 9.22, 38.49], [7.55, 1.58, 37.78], [6.26, 9.94, 35.81], [0.69, 4.14, 46.85], [7.49, 6.65, 46.32], [6.14, 4.15, 45.2], [0.8, 4.15, 44.22], [7.52, 6.65, 43.38], [6.16, 4.15, 42.32], [0.69, 4.28, 41.24], [7.51, 6.77, 40.27], [6.06, 4.1, 39.58], [0.47, 4.17, 38.26], [7.23, 7.45, 37.36], [5.24, 4.15, 35.38], [4.71, 1.63, 46.85], [3.47, 4.14, 46.32], [2.12, 1.64, 45.2], [4.82, 1.64, 44.22], [3.49, 4.15, 43.38], [2.14, 1.65, 42.32], [4.77, 1.58, 41.26], [3.34, 4.14, 40.43], [2.1, 1.74, 39.35], [4.82, 1.72, 38.44], [3.34, 4.05, 37.65], [2.2, 1.64, 36.4], [4.71, 6.64, 46.85], [3.47, 9.15, 46.32], [2.12, 6.65, 45.2], [4.82, 6.65, 44.22], [3.49, 9.16, 43.38], [2.14, 6.66, 42.32], [4.85, 6.6, 41.3], [3.56, 9.11, 40.35], [2.18, 6.59, 39.31], [4.86, 6.45, 38.38], [3.68, 9.15, 37.59], [2.09, 6.38, 36.3]], "relaxed_positions_A": [[2.01, 5.13, 6.91], [8.04, 6.5, 8.1], [4.01, 1.83, 8.32], [2.0, 3.48, 9.44], [2.0, 8.78, 9.75], [4.02, 5.36, 10.47], [8.03, 0.61, 10.78], [2.0, 2.27, 11.9], [2.01, 7.55, 12.08], [0.0, 8.96, 13.28], [4.02, 4.61, 14.27], [2.01, 6.02, 15.48], [2.01, 1.3, 15.66], [4.02, 2.95, 16.77], [4.02, 8.18, 17.04], [2.01, 4.8, 17.82], [2.01, 0.01, 18.09], [4.02, 1.66, 19.2], [4.02, 6.96, 19.38], [2.01, 8.37, 20.59], [2.01, 4.02, 21.58], [0.0, 5.43, 22.78], [4.02, 0.71, 22.96], [2.01, 2.36, 24.07], [2.01, 7.59, 24.34], [4.02, 4.21, 25.13], [0.0, 9.44, 25.4], [2.01, 1.07, 26.5], [2.01, 6.37, 26.68], [0.0, 7.78, 27.89], [4.02, 3.43, 28.88], [1.99, 4.99, 30.02], [1.96, 9.9, 30.12], [4.0, 2.1, 31.53], [4.02, 6.71, 31.77], [1.73, 3.76, 32.33], [2.14, 8.45, 32.31], [4.14, 1.41, 34.31], [3.11, 5.41, 33.9], [1.06, 9.04, 35.45], [6.03, 5.13, 6.91], [4.02, 6.5, 8.1], [8.03, 1.83, 8.32], [6.02, 3.48, 9.44], [6.03, 8.78, 9.75], [8.04, 5.36, 10.47], [4.01, 0.61, 10.78], [6.03, 2.27, 11.9], [6.03, 7.55, 12.08], [4.02, 8.96, 13.28], [8.04, 4.61, 14.27], [6.03, 6.02, 15.48], [6.03, 1.3, 15.66], [8.04, 2.95, 16.77], [8.04, 8.18, 17.04], [6.03, 4.8, 17.82], [6.03, 0.01, 18.09], [8.04, 1.66, 19.2], [8.04, 6.96, 19.38], [6.03, 8.37, 20.59], [6.03, 4.02, 21.58], [4.02, 5.43, 22.78], [8.04, 0.71, 22.96], [6.03, 2.36, 24.07], [6.03, 7.59, 24.34], [8.04, 4.21, 25.13], [4.02, 9.44, 25.4], [6.03, 1.07, 26.5], [6.03, 6.37, 26.68], [4.02, 7.78, 27.89], [8.04, 3.43, 28.88], [6.06, 4.88, 29.84], [5.81, -0.01, 30.52], [7.98, 1.15, 31.41], [7.98, 7.0, 32.12], [6.0, 3.69, 32.25], [7.0, 9.37, 32.88], [7.68, 2.41, 35.1], [7.57, 5.39, 36.17], [4.78, 7.39, 35.51], [0.7, 9.18, 46.86], [7.5, 1.66, 46.32], [6.15, 9.19, 45.2], [0.8, 9.19, 44.22], [7.52, 1.67, 43.39], [6.17, 9.19, 42.32], [0.87, 9.19, 41.33], [7.52, 1.66, 40.52], [6.18, 9.38, 39.32], [0.91, 9.26, 38.48], [7.59, 1.61, 37.78], [6.26, 9.91, 35.85], [0.7, 4.17, 46.86], [7.5, 6.67, 46.32], [6.15, 4.18, 45.2], [0.8, 4.18, 44.22], [7.52, 6.68, 43.39], [6.17, 4.18, 42.32], [0.73, 4.34, 41.29], [7.5, 6.8, 40.31], [6.08, 4.14, 39.61], [0.55, 4.15, 38.37], [7.2, 7.49, 37.51], [5.21, 4.18, 35.38], [4.72, 1.66, 46.86], [3.48, 4.17, 46.32], [2.13, 1.67, 45.2], [4.82, 1.67, 44.22], [3.5, 4.18, 43.39], [2.15, 1.68, 42.32], [4.78, 1.57, 41.3], [3.37, 4.14, 40.42], [2.14, 1.69, 39.37], [4.84, 1.73, 38.46], [3.36, 4.05, 37.67], [2.18, 1.71, 36.4], [4.72, 6.67, 46.86], [3.48, 9.18, 46.32], [2.13, 6.68, 45.2], [4.82, 6.68, 44.22], [3.5, 9.19, 43.39], [2.15, 6.69, 42.32], [4.83, 6.6, 41.3], [3.57, 9.12, 40.34], [2.18, 6.62, 39.36], [4.84, 6.47, 38.37], [3.65, 9.22, 37.59], [2.03, 6.42, 36.33]], "largest_force_eV_per_A": 0.029}, "notes_on_the_results": {"warnings": ["The Fermi level has reached r²SCAN's own conduction band, whose carriers hold it back, so the barriers are less sure. The edges are read just behind the relaxed atoms.", "The joined cell has rearranged, moving an atom of Te in As₂Te₃ by 2.4 Å and an atom of Lu in LuPd by 1.4 Å, and another search could end elsewhere.", "The crystals have begun to react or mix, and the values include that. These atoms have lost at least half of their shortest bonds to their own crystal, and are bonded to the other: 1 Te of As₂Te₃ (from As to Lu), 1 As of As₂Te₃ (from Te to Lu), 1 Te of As₂Te₃ (from As to Pd), 1 As of As₂Te₃ (from Te to Pd) and 1 Lu of LuPd (from Pd to As)."]}, "run_times": ["structure search with the learned potential PET-MAD and D3 (128 atoms): 456 s on 16 vCPUs (AMD EPYC).", "r²SCAN+rVV10 potentials and edges of a bulk crystal in our DFT code (10 atoms): 6 s on 16 vCPUs (AMD EPYC).", "HSE06 band edges of a bulk crystal in our DFT code (10 atoms): 19 s on 16 vCPUs (AMD EPYC).", "r²SCAN+rVV10 relaxation of a slab in our DFT code, 4 runs (48 to 128 atoms): 90 to 4,547 s each on 16 vCPUs (AMD EPYC, Intel Xeon).", "r²SCAN+rVV10 single point of a slab in our DFT code, 2 runs (128 atoms): 714 to 847 s each on 60 vCPUs (AMD EPYC, Intel Xeon).", "r²SCAN+rVV10 relaxation of a slab in our DFT code (80 atoms): 86 s on 16 vCPUs (AMD EPYC).", "r²SCAN+rVV10 single point of a slab in our DFT code (80 atoms): 162 s on 16 vCPUs (AMD EPYC).", "r²SCAN+rVV10 single point of a slab in our DFT code, 2 runs (48 atoms): 124 to 177 s each on 16 vCPUs (AMD EPYC)."]}